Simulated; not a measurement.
{"subject": "a clean grain boundary", "material": "TiC (rock salt)", "boundary": "Σ21 (4-21)[11-2] symmetric tilt boundary", "method": "Plane-wave PAW DFT in our DFT code, at 0 K, without vibrations or spin–orbit coupling. The cell is a periodic bicrystal of 100 atoms, with two equivalent boundaries about 12 Å apart. r²SCAN relaxed its atoms (to 0.01 eV/Å, from a shaken start in place of the program's test for saddles) and its third vector, with the other two held at r²SCAN's bulk lattice. The boundary's energy is the bicrystal's excess over the perfect crystal, on the same k-points in the plane. The work of separation is the energy to part one boundary into two faces in the same repeat, so it has no plastic work and no larger reconstruction. The faces are as the cut leaves them, and may keep part of the boundary. r²SCAN relaxed the faces on a coarser mesh, and their energy is on the bicrystal's. The values in PBEsol and RPBE are single points on r²SCAN's structures, scaled evenly to each method's own bulk volume. The bicrystal's mesh has 80 k-points, a Gaussian smearing of 0.15 eV is extrapolated to none, and the smooth cutoff's middle is 450 eV in r²SCAN, 450 eV in PBEsol and 450 eV in RPBE. The search for lower electronic states was on for these energies.", "search": "Potentials only proposed the structures. 3,784 trials, many with annealing, varied the grains' slide and the boundary's number of atoms, in repeats of up to 2 coincidence cells, at the crystal's own composition. Most ran on the learned potential NEP89, and the learned potential PET-MAD ranked the best. The first two searches, which were independent, ended on the same energy. r²SCAN relaxed 5 candidates, and this is the lowest that ended soundly, or the simplest within 0.003 J/m² plus 0.7% of it. The cut is the weakest that the potential found among 93 flat and wavy ones.", "lab_check": "Our energies of conducting compounds' boundaries have no lab check, as we found no usable measurement.", "our_tests": "These are of samples from all our crystals. Of 62 boundaries searched again, about three times as long and from other seeds, 4 fell by 3 to 5% in energy and no other by over 1%. In 30, grains 1.7 times as thick changed the energy by 1.3% on average (at most 6.5%), and the excess volume by 0.03 Å (10% of its mean). Relaxing 13 again, with no symmetry and the program's own tolerances and test for saddles, left 12 within 0.5%, while one grain of the other transformed. On six, VASP's r²SCAN was within 3% of our DFT code's in the work of separation, and in the energy within 4%, or 0.003 J/m² for a twin of 0.02.", "doubts": ["Its work of separation is an upper bound, as a larger repeat or a further search may find a weaker cut."], "geometry": {"relation": "The upper grain is the lower one turned by 180° about the boundary's normal.", "disorientation_deg": 44.4, "lower_grain's_directions": {"x": "[11-2]", "y": "[132]"}, "r²SCAN_lattice_constants_A": [4.328, 4.328, 4.328], "in_series": ["symmetric tilt about [11-2], at 44.4° (the tilt angle, which is 0° on (1-10))"]}, "boundary_energy_J_m2": {"r²SCAN": 2.598, "PBEsol": 2.566, "RPBE": 2.235}, "work_of_separation_J_m2": {"r²SCAN": 3.45, "PBEsol": 3.66, "RPBE": 2.71}, "agreement": "The methods agree on the sign of the boundary's energy, and span 14% of r²SCAN's value. The methods agree on the sign of the work of separation, and span 28% of r²SCAN's value.", "r²SCAN_plain_faces": {"about": "r²SCAN relaxed the perfect crystal's slab, 14 Å thick or more and in its smallest repeat, at the flat cut on this plane that the potential found weakest. Where the grains' planes differ, it's the mean of their two slabs. They weren't rebuilt, and here lie well above the faces that the boundary's own cut leaves. The work to those faces is the work of that cleaving less the boundary's energy.", "work_of_cleaving_the_perfect_crystal_J_m2": 7.08, "work_of_separation_to_those_faces_J_m2": 4.49}, "r²SCAN_form": {"about": "A bond joins unlike atoms within 2.7 Å, so any between like atoms go uncounted. An atom is disturbed if its nearest shells, of twelve or more atoms, lie, as a root mean square, over a tenth of the shortest bond from their places in either grain. A hole's radius is the distance from its middle to the nearest nucleus. Counts are for one boundary.", "excess_volume_A3_per_A2": 0.32, "repeat_in_coincidence_cells": 1, "repeat's_area_A2": 42.9, "the_boundary's_plane_is": "no mirror or glide plane", "disturbed_atoms_per_nm2": 53.6, "net_bonds_missing_per_nm2": 11.7, "bonds_cut_in_separation_per_nm2": 28.0, "shortest_distances_A": {"bicrystal": {"C–C": 1.38, "C–Ti": 1.96, "Ti–Ti": 2.69}, "bulk": {"C–C": 3.06, "C–Ti": 2.16, "Ti–Ti": 3.06}}, "roomiest_hole's_radius_A": {"bicrystal": 2.04, "bulk": 1.87}}, "r²SCAN_sites": {"about": "The 12 most disturbed of the boundary's unlike sites, and then the bulk's.", "columns": ["element", "height_over_the_boundary_A", "in_each_repeat", "bonds", "shortest_bond_A", "mean_bond_A", "voronoi_volume_A3", "bader_charge_e"], "rows": [["C", 0.04, 1, 4, 2.19, 2.37, 12.1, -1.03], ["Ti", -0.31, 1, 5, 1.96, 2.05, 10.5, 1.55], ["Ti", -0.43, 1, 6, 2.06, 2.24, 12.8, 1.53], ["C", 0.07, 1, 7, 2.15, 2.4, 9.8, -1.18], ["C", -0.41, 1, 6, 2.0, 2.2, 10.6, -1.78], ["C", -1.19, 1, 5, 2.03, 2.09, 7.8, -1.29], ["Ti", -0.81, 1, 4, 2.04, 2.15, 13.3, 1.72], ["C", -1.19, 1, 5, 2.14, 2.26, 9.4, -1.23], ["Ti", 1.01, 1, 5, 1.99, 2.13, 10.8, 1.57], ["Ti", 1.34, 1, 5, 2.03, 2.12, 11.5, 1.67], ["C", 1.28, 1, 5, 1.96, 2.13, 11.0, -1.82], ["Ti", -1.96, 1, 7, 2.09, 2.26, 11.1, 1.66], ["Ti", "bulk", null, 6, 2.16, 2.16, 10.1, 1.79], ["C", "bulk", null, 6, 2.16, 2.16, 10.1, -1.79]]}, "r²SCAN_other_forms": [{"repeat_in_coincidence_cells": 1, "boundary_energy_J_m2": 2.657, "excess_volume_A3_per_A2": 0.23}, {"repeat_in_coincidence_cells": 2, "boundary_energy_J_m2": 2.667, "excess_volume_A3_per_A2": 0.2}], "r²SCAN_structure": {"about": "The relaxed bicrystal, in Cartesian Å. One boundary lies at z = 12.13, and the other at about 0.", "cell": [[5.3, 0.0, 0.0], [0.0, 8.096, 0.0], [0.0, 0.0, 24.253]], "atoms": ["C 3.45 2.10 0.04", "C 2.66 4.83 0.07", "Ti 1.19 6.16 1.01", "C 4.79 7.34 1.28", "Ti 2.06 3.20 1.34", "C 0.31 4.36 1.69", "Ti 2.95 0.35 1.70", "C 1.23 1.52 2.14", "Ti 3.91 5.54 2.32", "C 2.13 6.74 2.68", "Ti 4.82 2.69 2.72", "C 3.00 3.81 3.10", "Ti 0.33 7.92 3.16", "C 3.88 0.94 3.54", "Ti 1.24 4.98 3.67", "C 4.76 6.13 4.09", "Ti 2.14 2.08 4.09", "C 0.34 3.24 4.54", "Ti 3.00 7.30 4.58", "C 1.24 0.35 5.02", "Ti 3.88 4.40 5.06", "Ti 4.77 1.50 5.50", "C 2.12 5.56 5.51", "C 3.00 2.67 5.96", "Ti 0.34 6.71 5.99", "C 3.89 7.86 6.44", "Ti 1.23 3.83 6.44", "Ti 2.11 0.92 6.89", "C 4.77 4.98 6.94", "C 0.34 2.08 7.35", "Ti 3.00 6.13 7.39", "Ti 3.89 3.25 7.80", "C 1.24 7.28 7.90", "Ti 4.78 0.32 8.29", "C 2.12 4.42 8.35", "C 3.00 1.48 8.74", "Ti 0.34 5.56 8.88", "Ti 1.22 2.66 9.18", "C 3.90 6.72 9.43", "Ti 2.15 7.85 9.69", "C 4.75 3.84 9.81", "Ti 3.00 4.95 10.17", "C 0.35 0.86 10.20", "Ti 3.87 2.08 10.46", "C 2.06 3.23 10.94", "C 1.24 6.08 10.94", "Ti 4.75 7.45 11.32", "Ti 0.43 4.24 11.70", "C 3.11 0.49 11.72", "Ti 1.38 1.50 11.81", "C 1.85 5.99 12.17", "C 2.64 3.27 12.20", "Ti 4.11 1.94 13.14", "C 0.51 0.76 13.40", "Ti 3.24 4.90 13.46", "C 4.99 3.73 13.82", "Ti 2.35 7.74 13.83", "C 4.07 6.57 14.27", "Ti 1.39 2.56 14.44", "C 3.18 1.36 14.80", "Ti 0.48 5.40 14.85", "C 2.30 4.29 15.22", "Ti 4.97 0.18 15.28", "C 1.42 7.15 15.67", "Ti 4.06 3.12 15.80", "C 0.54 1.96 16.21", "Ti 3.16 6.02 16.22", "C 4.96 4.86 16.66", "Ti 2.30 0.80 16.71", "C 4.06 7.74 17.15", "Ti 1.42 3.69 17.19", "Ti 0.53 6.59 17.62", "C 3.18 2.54 17.64", "C 2.30 5.43 18.08", "Ti 4.96 1.39 18.12", "C 1.41 0.24 18.57", "Ti 4.07 4.27 18.57", "Ti 3.19 7.18 19.02", "C 0.53 3.12 19.07", "C 4.96 6.02 19.48", "Ti 2.30 1.97 19.52", "Ti 1.41 4.84 19.92", "C 4.06 0.82 20.03", "Ti 0.52 7.77 20.42", "C 3.18 3.67 20.48", "C 2.30 6.62 20.87", "Ti 4.96 2.53 21.01", "Ti 4.08 5.44 21.30", "C 1.40 1.37 21.55", "Ti 3.15 0.24 21.82", "C 0.55 4.25 21.94", "Ti 2.30 3.15 22.29", "C 4.95 7.23 22.32", "Ti 1.43 6.02 22.59", "C 3.24 4.87 23.06", "C 4.06 2.02 23.07", "Ti 0.55 0.65 23.45", "Ti 4.87 3.85 23.82", "C 2.19 7.61 23.85", "Ti 3.92 6.60 23.94"]}, "notes_on_the_results": {"doubts": ["In r²SCAN, PBEsol and RPBE the cleaved cell is spin-polarised."]}, "run_times": ["search for the boundary's low forms, on the learned potential NEP89 (in LAMMPS) and the learned potential PET-MAD, 4 runs: 1,080 to 1,544 s each on 16 vCPUs (AMD EPYC, Intel Xeon).", "r²SCAN relaxation of the bulk, in our DFT code (2 atoms): 14 s on 16 vCPUs (AMD EPYC).", "r²SCAN relaxation of one form of the boundary, with single points of it and of the perfect crystal, in our DFT code, 4 runs (100 atoms): 286 to 1,064 s each on 16 vCPUs (AMD EPYC, Intel Xeon).", "r²SCAN relaxation of one form of the boundary, with single points of it and of the perfect crystal, in our DFT code (200 atoms): 407 s on 32 vCPUs (AMD EPYC).", "r²SCAN single points of the bicrystal and the perfect crystal, in our DFT code, 3 runs (100 to 200 atoms): 34 to 71 s each on one H100.", "search for the weakest cut, on the learned potential PET-MAD (100 atoms): 134 s on 16 vCPUs (AMD EPYC).", "r²SCAN relaxation and single point of the cleaved cell, in our DFT code, 2 runs (60 to 100 atoms): 20 to 98 s each on one H100.", "PBEsol relaxation of the bulk, in our DFT code (2 atoms): 14 s on 16 vCPUs (AMD EPYC).", "PBEsol single points of the bicrystal and the perfect crystal, in our DFT code (100 atoms): 24 s on one H100.", "PBEsol single point of the cleaved cell, in our DFT code (100 atoms): 28 s on one H100.", "RPBE relaxation of the bulk, in our DFT code (2 atoms): 12 s on 16 vCPUs (AMD EPYC).", "RPBE single points of the bicrystal and the perfect crystal, in our DFT code (100 atoms): 24 s on one H100.", "RPBE single point of the cleaved cell, in our DFT code (100 atoms): 26 s on one H100.", "search for the perfect crystal's weakest flat cut, on the learned potential PET-MAD (60 atoms): 44 s on 8 vCPUs (AMD EPYC)."]}